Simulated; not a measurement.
{"material": "Pbcn BiVO₄(010) on R-3 CaSnO₃(0001)", "family": "junctions of semiconductors and insulators", "design": {"substrate": "CaSnO3 R-3", "film": "BiVO4 Pbcn", "fit": 1}, "method": "One abrupt interface between two stoichiometric slabs in vacuum, at 0 K, with the film strained to the substrate. Indices are on the axes of each space group's standard setting. Each crystal was relaxed beforehand in r²SCAN+rVV10 in VASP. The learned potential PET-MAD ranked its faces and endings, and with D3 chose the arrangement, and but for magnetic metals and some other magnets set the film's thinning and inner displacements and each slab's far face, which DFT holds as they are. r²SCAN+rVV10 in our DFT code (PAW, 480 eV, dipole correction) relaxed up to 6 Å on each side of the interface, and the same atoms of each slab alone, for up to three pairs of endings. The values are those of the pair with the highest work of separation less the cost of its two cuts, which is the potential's less what the bare slabs gain in DFT. Band edges are those of the unstrained bulk crystals in HSE06, plus any spin–orbit shift from r²SCAN in VASP, lined up by the atoms' potentials in each slab's middle, and followed to the interface along any field there.", "check_against_measurements": {"summary": "The valence offsets were compared with published measurements on 103 pairs, whatever face was measured, and the conduction offsets on 40, many of them derived from measured gaps. They were 0.91 and 0.93 eV off (root mean square). Half of the valence offsets were within 0.38 eV, but 19 missed by over 1 eV, and the worst by 3.9 eV. Sorted afterwards, those with a face that is said to be made neutral by a partly filled plane, or with a warning of a field, did no better than predicting no change, and those with a gap of over 6 eV were about 1.2 eV off. The work and the dipole are unchecked. About a fifth of the library was added after this comparison: most of its magnets, ordered alloys and semimetals, every crystal of over 24 atoms, and those with Pr, Nd or a noble gas.", "properties": {"valence offset": {"bar": "missed, with a mean error in a change of 0.92 eV, against a bar of 0.35 and 1.76 for predicting no change", "least_change_taken_as_resolved": "0.95 eV"}, "conduction offset": {"bar": "missed, with a mean error in a change of 0.70 eV, against a bar of 0.35 and 1.42 for predicting no change", "least_change_taken_as_resolved": "0.95 eV"}}}, "warnings": ["Nothing tests how far the two crystals would react in time, or whether this interface could be grown. Other faces, endings or oxygen contents can give very different values."], "caution": "Some of these results are doubtful; see the notes after them.", "substrate": {"formula": "CaSnO3", "space_group": "R-3", "lattice_lengths_A": [5.504, 5.504, 15.254], "face": "(0001)", "cells_in_the_ending": 1, "outer_planes_before_relaxing": "Ca, O₃ at 0.9 Å, Sn at 1.9 Å, Sn at 2.3 Å", "on_the_relaxed_bare_face": "each element's outermost atom lies at a depth of 0.0 Å for Ca, 0.6 Å for O and 1.6 Å for Sn", "hse06_gap_eV": 4.8, "r2scan_rvv10_gap_without_spin_orbit_coupling_eV": 3.74, "spin_orbit_coupling_included": true, "bare_ionisation_energy_eV": 5.34, "bare_electron_affinity_eV": 0.54}, "film": {"formula": "BiVO4", "space_group": "Pbcn", "lattice_lengths_A": [5.014, 11.925, 5.257], "face": "(010)", "cells_in_the_ending": 1, "outer_planes_before_relaxing": "O₂, BiV at 1.0 Å, O₂ at 1.9 Å, O₂ at 2.7 Å", "on_the_relaxed_bare_face": "each element's outermost atom lies at a depth of 0.0 Å for O, 0.9 Å for V and 1.0 Å for Bi", "note": "The lattice lengths are the unstrained crystal's, and the bare levels the strained film's.", "hse06_gap_eV": 3.55, "r2scan_rvv10_gap_without_spin_orbit_coupling_eV": 2.7, "spin_orbit_coupling_included": true, "bare_ionisation_energy_eV": 8.22, "bare_electron_affinity_eV": 4.67}, "fit": "2 cells of BiVO₄(010) on 2 of CaSnO₃(0001), with [001] along [1-210], in 52.5 Å² and 176 atoms; the film is strained by +4.7% and −4.9% in the plane and +0.7% along its normal", "values": {"valence_offset_eV": -2.18, "conduction_offset_eV": -3.44, "work_of_separation_J_per_m2": 0.55, "shortest_distance_across_A": 2.5, "interface_dipole_eV": 0.7, "alignment": "staggered (type II), with the lower conduction edge in BiVO₄ and the higher valence edge in CaSnO₃"}, "standard_errors": {}, "definitions": {"valence_offset_eV": "The film's valence edge less the substrate's.", "conduction_offset_eV": "The film's conduction edge less the substrate's.", "work_of_separation_J_per_m2": "The energy to part the interface into two relaxed slabs, with the film still strained.", "shortest_distance_across_A": "The shortest distance between an atom of the substrate and one of the film.", "interface_dipole_eV": "How far joining raises the film's levels against the substrate's, from where a common vacuum level puts them."}, "search": ["the learned potential PET-MAD, with D3's dispersion, relaxed 32 placings, and has a work of separation of 0.79 J/m² for this one", "CaSnO₃ ends, before relaxing and in one cell of its face, in Ca, O₃ at 0.9 Å, Sn at 1.9 Å, Sn at 2.3 Å", "BiVO₄ ends, before relaxing and in one cell of its face, in O₂, BiV at 1.0 Å, O₂ at 1.9 Å, O₂ at 2.7 Å"], "other_endings": [], "bonding": "shortest distance across 2.50 Å (O–Ca, the film's atom first); contacts within 1.17 times their covalent radii and 0.7 Å of both atoms' shortest: O–Ca 7.6 per nm² at 2.50–2.64 Å, V–Ca 1.9 per nm² at 3.17 Å", "structure": {"cell_A": [[5.504, 0.0, 0.0], [0.0, 9.532, 0.0], [0.0, 0.0, 57.6]], "symbols": "Ca O O O Sn Sn O O O Ca Ca O O O Sn Sn O O O Ca Ca O O O Sn Sn O O O Ca Ca O O O Sn Sn O O O Ca Ca O O O Sn Sn O O O Ca Ca O O O Sn Sn O O O Ca Ca O O O Sn Sn O O O Ca Ca O O O Sn Sn O O O Ca O O Bi V O O O O V Bi O O O O Bi V O O O O V Bi O O O O Bi V O O O O V Bi O O O O Bi V O O O O V Bi O O O O Bi V O O O O V Bi O O O O Bi V O O O O V Bi O O O O Bi V O O O O V Bi O O O O Bi V O O O O V Bi O O", "substrate_atoms": 80, "positions_from_the_learned_potential_A": [[0.0, 9.53, 6.94], [1.07, 1.77, 7.61], [3.43, 0.04, 7.6], [3.75, 2.96, 7.61], [0.0, 3.18, 8.63], [2.75, 1.59, 8.84], [1.66, 3.0, 9.91], [4.83, 4.7, 9.91], [4.53, 1.83, 9.91], [0.0, 9.53, 10.86], [5.5, 3.18, 11.74], [3.88, 0.17, 12.68], [3.42, 3.27, 12.68], [0.96, 1.32, 12.68], [2.75, 1.59, 13.65], [0.0, 0.0, 14.03], [4.38, 1.42, 15.0], [2.09, 3.08, 15.0], [1.79, 0.26, 15.0], [5.5, 3.18, 15.94], [2.75, 1.59, 16.82], [3.88, 3.35, 17.76], [0.67, 1.68, 17.76], [0.96, 4.5, 17.76], [2.75, 4.77, 18.74], [0.0, 3.18, 19.12], [4.38, 4.6, 20.09], [4.84, 1.5, 20.09], [1.79, 3.44, 20.09], [2.75, 1.58, 21.06], [5.5, 0.01, 21.96], [1.12, 1.8, 22.79], [3.41, 0.06, 22.82], [3.75, 2.91, 22.8], [0.01, 3.17, 23.9], [2.76, 1.59, 24.13], [1.69, 3.02, 25.11], [4.76, 4.7, 25.09], [4.54, 1.78, 25.11], [2.73, 4.78, 25.91], [2.75, 4.77, 6.94], [3.82, 6.53, 7.61], [0.68, 4.81, 7.6], [1.0, 7.72, 7.61], [2.75, 7.94, 8.63], [0.0, 6.35, 8.84], [4.41, 7.77, 9.91], [2.08, 9.46, 9.91], [1.77, 6.6, 9.91], [2.75, 4.76, 10.86], [2.75, 7.94, 11.74], [1.12, 4.94, 12.68], [0.67, 8.04, 12.68], [3.71, 6.09, 12.68], [5.5, 6.36, 13.65], [2.75, 4.77, 14.03], [1.63, 6.18, 15.0], [4.84, 7.85, 15.0], [4.54, 5.03, 15.0], [2.75, 7.94, 15.94], [5.5, 6.36, 16.82], [1.12, 8.11, 17.76], [3.42, 6.45, 17.76], [3.71, 9.27, 17.76], [5.5, 9.53, 18.74], [2.75, 7.94, 19.12], [1.63, 9.36, 20.09], [2.09, 6.26, 20.09], [4.54, 8.21, 20.09], [5.5, 6.36, 21.07], [2.75, 4.76, 21.95], [3.83, 6.55, 22.85], [0.66, 4.85, 22.82], [0.96, 7.68, 22.84], [2.72, 7.95, 23.94], [5.47, 6.35, 24.16], [4.4, 7.76, 25.19], [1.99, 9.51, 25.09], [1.71, 6.59, 25.19], [5.48, 9.51, 25.96], [4.37, 3.13, 50.66], [1.15, 1.61, 50.66], [2.75, 0.01, 49.65], [0.01, 2.38, 49.73], [0.91, 3.62, 48.79], [4.6, 1.16, 48.78], [1.87, 1.14, 47.91], [3.64, 3.63, 47.9], [2.76, 2.38, 47.02], [0.0, 0.0, 46.99], [3.86, 1.63, 46.01], [1.66, 3.13, 46.01], [1.09, 0.77, 44.67], [4.41, 3.99, 44.68], [2.74, 2.37, 43.75], [0.0, 9.53, 43.64], [4.62, 1.21, 42.74], [0.89, 3.54, 42.75], [3.64, 3.53, 41.92], [1.87, 1.21, 41.93], [2.75, 9.53, 41.03], [5.5, 2.37, 40.93], [1.66, 3.99, 40.0], [3.85, 0.76, 40.0], [4.43, 3.11, 38.67], [1.09, 1.65, 38.66], [2.75, 9.53, 37.73], [0.0, 2.38, 37.61], [0.92, 3.61, 36.73], [4.59, 1.16, 36.72], [1.83, 1.16, 35.93], [3.67, 3.61, 35.92], [2.76, 2.38, 35.04], [5.5, 9.53, 34.93], [3.83, 1.65, 33.99], [1.67, 3.11, 33.99], [1.14, 0.73, 32.61], [4.42, 4.01, 32.62], [2.78, 2.34, 31.74], [0.0, 9.52, 31.62], [4.66, 1.21, 30.7], [0.93, 3.48, 30.76], [3.73, 3.54, 29.92], [1.94, 1.26, 29.82], [2.71, 9.5, 28.85], [0.07, 2.38, 29.02], [1.65, 4.0, 28.07], [3.93, 0.58, 27.9], [4.37, 7.9, 50.66], [1.15, 6.38, 50.66], [2.75, 4.77, 49.65], [0.01, 7.15, 49.73], [0.91, 8.38, 48.79], [4.6, 5.92, 48.78], [1.87, 5.91, 47.91], [3.64, 8.4, 47.9], [2.76, 7.15, 47.02], [0.0, 4.77, 46.99], [3.86, 6.4, 46.01], [1.66, 7.89, 46.01], [1.09, 5.53, 44.67], [4.41, 8.76, 44.68], [2.74, 7.14, 43.75], [0.0, 4.76, 43.64], [4.62, 5.97, 42.74], [0.89, 8.3, 42.75], [3.64, 8.3, 41.92], [1.87, 5.97, 41.93], [2.75, 4.76, 41.03], [5.5, 7.14, 40.93], [1.66, 8.76, 40.0], [3.85, 5.53, 40.0], [4.43, 7.87, 38.67], [1.09, 6.41, 38.66], [2.75, 4.77, 37.73], [0.0, 7.15, 37.61], [0.92, 8.38, 36.73], [4.59, 5.93, 36.72], [1.83, 5.93, 35.93], [3.67, 8.38, 35.92], [2.76, 7.15, 35.04], [5.5, 4.76, 34.93], [3.83, 6.41, 33.99], [1.67, 7.87, 33.99], [1.09, 5.51, 32.62], [4.37, 8.8, 32.61], [2.72, 7.15, 31.74], [0.0, 4.76, 31.61], [4.57, 6.01, 30.76], [0.85, 8.27, 30.73], [3.55, 8.24, 29.79], [1.78, 5.96, 29.95], [2.75, 4.76, 29.07], [5.45, 7.14, 29.01], [1.39, 8.9, 27.99], [3.8, 5.53, 28.05]], "relaxed_positions_A": [[0.0, 9.53, 6.94], [1.07, 1.77, 7.61], [3.43, 0.04, 7.6], [3.75, 2.96, 7.61], [0.0, 3.18, 8.63], [2.75, 1.59, 8.84], [1.66, 3.0, 9.91], [4.83, 4.7, 9.91], [4.53, 1.83, 9.91], [0.0, 9.53, 10.86], [5.5, 3.18, 11.74], [3.88, 0.17, 12.68], [3.42, 3.27, 12.68], [0.96, 1.32, 12.68], [2.75, 1.59, 13.65], [0.0, 0.0, 14.03], [4.38, 1.42, 15.0], [2.09, 3.08, 15.0], [1.79, 0.26, 15.0], [5.5, 3.18, 15.94], [2.75, 1.59, 16.82], [3.88, 3.35, 17.76], [0.67, 1.68, 17.76], [0.96, 4.5, 17.76], [2.75, 4.77, 18.74], [0.0, 3.18, 19.12], [4.38, 4.6, 20.09], [4.84, 1.5, 20.09], [1.79, 3.44, 20.09], [2.76, 1.59, 21.02], [5.52, 0.01, 21.91], [1.13, 1.78, 22.83], [3.46, 0.04, 22.89], [3.76, 2.93, 22.85], [0.03, 3.17, 23.93], [2.78, 1.59, 24.14], [1.7, 2.97, 25.16], [4.85, 4.69, 25.18], [4.54, 1.83, 25.17], [2.75, 4.78, 25.81], [2.75, 4.77, 6.94], [3.82, 6.53, 7.61], [0.68, 4.81, 7.6], [1.0, 7.72, 7.61], [2.75, 7.94, 8.63], [0.0, 6.35, 8.84], [4.41, 7.77, 9.91], [2.08, 9.46, 9.91], [1.77, 6.6, 9.91], [2.75, 4.76, 10.86], [2.75, 7.94, 11.74], [1.12, 4.94, 12.68], [0.67, 8.04, 12.68], [3.71, 6.09, 12.68], [5.5, 6.36, 13.65], [2.75, 4.77, 14.03], [1.63, 6.18, 15.0], [4.84, 7.85, 15.0], [4.54, 5.03, 15.0], [2.75, 7.94, 15.94], [5.5, 6.36, 16.82], [1.12, 8.11, 17.76], [3.42, 6.45, 17.76], [3.71, 9.27, 17.76], [5.5, 9.53, 18.74], [2.75, 7.94, 19.12], [1.63, 9.36, 20.09], [2.09, 6.26, 20.09], [4.54, 8.21, 20.09], [5.51, 6.36, 21.04], [2.76, 4.76, 21.9], [3.82, 6.52, 22.93], [0.69, 4.85, 22.88], [0.96, 7.71, 22.91], [2.73, 7.95, 23.99], [5.49, 6.35, 24.19], [4.4, 7.7, 25.29], [2.06, 9.52, 25.14], [1.7, 6.63, 25.25], [5.5, 9.51, 25.84], [4.33, 3.14, 50.55], [1.11, 1.62, 50.54], [2.71, 0.01, 49.53], [-0.03, 2.39, 49.61], [0.87, 3.63, 48.68], [4.56, 1.17, 48.66], [1.83, 1.15, 47.79], [3.6, 3.64, 47.79], [2.72, 2.39, 46.91], [-0.04, 0.01, 46.88], [3.82, 1.64, 45.9], [1.62, 3.13, 45.89], [1.06, 0.78, 44.56], [4.38, 4.0, 44.56], [2.71, 2.38, 43.63], [-0.04, 9.53, 43.53], [4.58, 1.21, 42.62], [0.85, 3.54, 42.63], [3.6, 3.54, 41.8], [1.83, 1.22, 41.81], [2.72, 9.53, 40.91], [5.46, 2.38, 40.81], [1.62, 4.0, 39.88], [3.81, 0.77, 39.88], [4.39, 3.11, 38.55], [1.05, 1.65, 38.55], [2.71, 9.54, 37.61], [-0.03, 2.39, 37.5], [0.88, 3.62, 36.62], [4.55, 1.17, 36.61], [1.79, 1.17, 35.82], [3.63, 3.62, 35.81], [2.72, 2.39, 34.93], [5.46, 9.54, 34.81], [3.8, 1.65, 33.87], [1.64, 3.11, 33.87], [1.1, 0.73, 32.52], [4.39, 4.02, 32.53], [2.74, 2.35, 31.58], [-0.03, 9.53, 31.52], [4.61, 1.22, 30.6], [0.87, 3.5, 30.64], [3.67, 3.53, 29.81], [1.88, 1.27, 29.73], [2.65, 9.51, 28.76], [0.01, 2.39, 28.87], [1.59, 4.02, 27.98], [3.87, 0.6, 27.83], [4.33, 7.91, 50.55], [1.11, 6.39, 50.54], [2.71, 4.78, 49.53], [-0.03, 7.15, 49.61], [0.87, 8.39, 48.68], [4.56, 5.93, 48.66], [1.83, 5.92, 47.79], [3.6, 8.41, 47.79], [2.72, 7.16, 46.91], [-0.04, 4.78, 46.88], [3.82, 6.4, 45.9], [1.62, 7.9, 45.89], [1.06, 5.54, 44.56], [4.38, 8.77, 44.56], [2.71, 7.15, 43.63], [-0.04, 4.77, 43.53], [4.58, 5.98, 42.62], [0.85, 8.31, 42.63], [3.6, 8.31, 41.8], [1.83, 5.98, 41.81], [2.72, 4.77, 40.91], [5.46, 7.15, 40.81], [1.62, 8.77, 39.88], [3.81, 5.54, 39.88], [4.39, 7.88, 38.55], [1.05, 6.42, 38.55], [2.71, 4.77, 37.61], [-0.03, 7.15, 37.5], [0.88, 8.38, 36.62], [4.55, 5.94, 36.61], [1.79, 5.94, 35.82], [3.63, 8.38, 35.81], [2.72, 7.15, 34.93], [5.46, 4.77, 34.81], [3.8, 6.42, 33.87], [1.64, 7.88, 33.87], [1.05, 5.51, 32.54], [4.35, 8.81, 32.53], [2.68, 7.17, 31.58], [-0.03, 4.77, 31.5], [4.54, 6.02, 30.65], [0.8, 8.28, 30.61], [3.51, 8.23, 29.67], [1.73, 5.97, 29.86], [2.69, 4.76, 28.98], [5.38, 7.14, 28.83], [1.33, 8.93, 27.9], [3.75, 5.55, 27.97]], "largest_force_eV_per_A": 0.054}, "notes_on_the_results": {"known_limit": "Our DFT code often warns that a k-mesh, which is shifted off Γ, lacks the crystal's symmetry. For 107 bulk crystals with that warning, the HSE06 gaps were within 0.1 eV of VASP's. Its effect on the slabs is untested. Pbcn BiVO₄'s gap here, which adds spin–orbit shifts from r²SCAN in VASP to HSE06's edges at a set of k-points, is probably wider than HSE06's own. "}, "run_times": ["structure search with the learned potential PET-MAD and D3 (176 atoms): 248 s on 16 vCPUs (Intel Xeon).", "r²SCAN+rVV10 potentials and edges of a bulk crystal in our DFT code, 2 runs (10 to 24 atoms): 6 to 9 s each on 16 vCPUs (AMD EPYC).", "HSE06 band edges of a bulk crystal in our DFT code (10 atoms): 25 s on 16 vCPUs (Intel Xeon).", "HSE06 band edges of a bulk crystal in our DFT code (24 atoms): 12 s on 60 vCPUs (AMD EPYC).", "r²SCAN+rVV10 relaxation of a slab in our DFT code, 3 runs (80 to 176 atoms): 79 to 1,135 s each on 16 vCPUs (AMD EPYC, Intel Xeon).", "r²SCAN+rVV10 single point of a slab in our DFT code, 3 runs (80 to 176 atoms): 22 to 256 s each on 16 vCPUs (AMD EPYC, Intel Xeon)."]}